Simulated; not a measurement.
{"material": "amorphous La₆₂Si₂₀Al₁₈ oxide", "family": "silicate, aluminate and oxynitride glasses", "design": {"Al": 18, "Mg": 0, "Sr": 0, "La": 62, "Y": 0, "Sc": 0, "Ta": 0, "Ti": 0, "nitrogen": 0}, "nominal_atomic_percent": {"La": 23.85, "Si": 7.69, "Al": 6.92, "O": 61.54}, "method": "One small cell of this glass, which a learned potential quenched from the melt. r²SCAN in the DFT code relaxed the atoms without spin, in a cell whose volume the potential had set, and HSE06 was run on the result. A gap lies between a cell's highest filled and lowest empty levels at Γ, so tail and defect states count. The formation energy is from the elements' crystals and O₂ and N₂ molecules, with no correction. The quench is many orders of magnitude faster than any real melt's, and the glass has no hydrogen or pores, so a deposited film may be denser or lighter. This composition may crystallise or unmix when it is really melted.", "check_against_measurements": "None of these values has been checked against measurements.", "atoms_in_the_cell": {"Al": 5, "La": 19, "O": 48, "Si": 6}, "shows_crystalline_order": false, "formation_energy_ev_per_atom": -3.458, "r2scan_gap_ev": 4.341, "hse06_gap_ev": 5.396, "relaxation": {"converged": true, "steps": 7, "energy_change_ev": -0.101, "largest_force_left_ev_per_angstrom": 0.019}, "structure_from_the_learned_potential": {"cubic_cell_side_angstrom": 10.618, "positions_angstrom": {"Al": [[1.717, 3.011, 0.519], [7.98, 8.343, 4.538], [4.309, 9.367, 8.557], [1.807, 9.791, 3.384], [2.581, 6.815, 3.603]], "La": [[3.851, 10.415, 0.945], [8.755, 5.607, 6.692], [9.434, 3.406, 9.853], [10.344, 7.617, 1.854], [3.294, 6.62, 0.076], [0.746, 10.408, 9.58], [10.254, 2.005, 6.159], [4.481, 8.986, 5.123], [5.293, 3.577, 0.919], [2.723, 2.16, 3.872], [7.364, 0.355, 10.128], [9.739, 0.482, 2.491], [5.66, 5.467, 4.195], [0.135, 8.994, 5.966], [7.268, 7.007, 10.355], [9.228, 4.321, 2.873], [2.426, 3.95, 8.173], [6.465, 1.988, 4.073], [6.334, 2.952, 7.701]], "O": [[4.545, 1.162, 5.548], [4.634, 7.534, 8.718], [10.316, 5.815, 4.518], [9.51, 8.856, 3.84], [3.236, 10.204, 7.264], [1.879, 6.714, 2.014], [2.369, 5.418, 4.673], [2.883, 9.188, 9.827], [2.607, 1.787, 1.415], [1.492, 6.042, 9.176], [3.447, 10.379, 3.333], [4.974, 6.765, 6.156], [1.106, 2.472, 9.521], [8.806, 1.833, 4.133], [9.578, 0.942, 0.118], [8.766, 6.065, 1.368], [5.652, 8.648, 1.216], [0.663, 3.4, 4.258], [6.828, 6.096, 8.053], [4.267, 7.181, 3.523], [7.442, 0.671, 7.565], [5.15, 10.532, 9.624], [4.114, 2.095, 8.041], [7.075, 3.731, 2.555], [5.467, 5.732, 0.495], [0.618, 4.464, 6.592], [5.678, 9.346, 7.154], [10.617, 0.081, 7.451], [2.18, 1.992, 6.358], [4.579, 3.317, 3.272], [8.147, 9.025, 6.172], [6.669, 3.814, 5.596], [2.976, 4.182, 0.065], [1.039, 9.734, 1.803], [7.647, 6.646, 4.66], [9.405, 5.772, 9.194], [10.462, 7.276, 7.439], [6.65, 9.245, 3.75], [6.252, 0.501, 1.914], [0.169, 3.479, 1.287], [8.827, 3.37, 7.576], [0.845, 0.338, 4.287], [7.054, 2.792, 10.0], [7.697, 8.985, 8.84], [10.565, 8.057, 10.048], [4.526, 4.936, 8.062], [1.931, 8.314, 4.368], [8.152, 9.343, 1.463]], "Si": [[7.26, 9.665, 7.412], [0.063, 6.801, 8.996], [0.898, 4.834, 5.03], [6.656, 9.516, 2.121], [3.522, 1.168, 6.848], [5.242, 6.363, 7.699]]}}, "structure_relaxed_by_dft": {"cubic_cell_side_angstrom": 10.618, "positions_angstrom": {"Al": [[1.736, 3.011, 0.523], [7.955, 8.341, 4.542], [4.307, 9.399, 8.569], [1.797, 9.805, 3.395], [2.584, 6.818, 3.603]], "La": [[3.825, 10.37, 0.948], [8.767, 5.603, 6.71], [9.433, 3.421, 9.886], [10.349, 7.576, 1.885], [3.29, 6.586, 0.039], [0.705, 10.395, 9.569], [10.255, 2.01, 6.135], [4.469, 8.977, 5.126], [5.287, 3.542, 0.918], [2.747, 2.182, 3.856], [7.361, 0.364, 10.123], [9.729, 0.449, 2.491], [5.666, 5.46, 4.199], [0.115, 8.995, 5.937], [7.271, 7.013, 10.363], [9.238, 4.275, 2.875], [2.418, 3.931, 8.144], [6.484, 1.984, 4.089], [6.335, 2.985, 7.711]], "O": [[4.56, 1.192, 5.544], [4.678, 7.563, 8.752], [10.345, 5.838, 4.466], [9.485, 8.845, 3.839], [3.236, 10.227, 7.256], [1.897, 6.694, 2.009], [2.383, 5.409, 4.666], [2.863, 9.197, 9.8], [2.677, 1.815, 1.41], [1.443, 6.001, 9.203], [3.431, 10.398, 3.365], [4.955, 6.791, 6.177], [1.11, 2.466, 9.53], [8.842, 1.862, 4.108], [9.584, 0.917, 0.132], [8.77, 6.028, 1.347], [5.611, 8.622, 1.235], [0.676, 3.408, 4.238], [6.813, 6.075, 8.052], [4.268, 7.202, 3.552], [7.415, 0.69, 7.552], [5.133, 10.55, 9.655], [4.117, 2.113, 8.026], [7.093, 3.66, 2.537], [5.476, 5.707, 0.515], [0.602, 4.485, 6.561], [5.665, 9.373, 7.154], [10.617, 0.082, 7.428], [2.189, 1.999, 6.349], [4.603, 3.354, 3.296], [8.128, 9.058, 6.16], [6.734, 3.842, 5.59], [2.997, 4.183, 0.07], [1.052, 9.738, 1.806], [7.652, 6.642, 4.677], [9.378, 5.785, 9.172], [10.496, 7.319, 7.464], [6.632, 9.236, 3.74], [6.296, 0.483, 1.914], [0.182, 3.439, 1.293], [8.852, 3.369, 7.585], [0.804, 0.324, 4.302], [7.078, 2.8, 9.984], [7.698, 9.011, 8.828], [10.544, 8.039, 10.084], [4.497, 4.976, 8.09], [1.91, 8.317, 4.362], [8.13, 9.259, 1.448]], "Si": [[7.243, 9.682, 7.406], [0.044, 6.807, 9.012], [0.901, 4.842, 5.003], [6.646, 9.488, 2.103], [3.532, 1.182, 6.834], [5.233, 6.386, 7.717]]}}, "run_times": ["a learned potential's quench at 7 K/ps in LAMMPS, 4 melts to a run, 4 runs (398 to 403 atoms): 3,754 to 3,814 s each on 4 vCPUs (AMD EPYC).", "a learned potential's quench of 6 small cells in LAMMPS (78 atoms): 210 s on 4 vCPUs (AMD EPYC).", "r²SCAN relaxation, 6 runs (78 atoms): 32 to 100 s each on 16 vCPUs (AMD EPYC, Intel Xeon).", "r²SCAN single point, 6 runs (78 atoms): 8 to 29 s each on 16 vCPUs (AMD EPYC, Intel Xeon).", "HSE06 single point, 6 runs (78 atoms): 18 to 83 s each on 16 vCPUs (AMD EPYC, Intel Xeon)."]}